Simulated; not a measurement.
{"material": "amorphous Si₇₃Ta₂₇ oxide", "family": "silicate, aluminate and oxynitride glasses", "design": {"Al": 0, "Mg": 0, "Sr": 0, "La": 0, "Y": 0, "Sc": 0, "Ta": 27, "Ti": 0, "nitrogen": 0}, "nominal_atomic_percent": {"Si": 23.29, "Ta": 8.61, "O": 68.1}, "method": "One small cell of this glass, which a learned potential quenched from the melt. r²SCAN in the DFT code relaxed the atoms without spin, in a cell whose volume the potential had set, and HSE06 was run on the result. A gap lies between a cell's highest filled and lowest empty levels at Γ, so tail and defect states count. The formation energy is from the elements' crystals and O₂ and N₂ molecules, with no correction. The quench is many orders of magnitude faster than any real melt's, and the glass has no hydrogen or pores, so a deposited film may be denser or lighter. This composition may crystallise or unmix when it is really melted.", "check_against_measurements": "None of these values has been checked against measurements.", "atoms_in_the_cell": {"O": 56, "Si": 18, "Ta": 8}, "shows_crystalline_order": false, "formation_energy_ev_per_atom": -2.916, "r2scan_gap_ev": 3.976, "hse06_gap_ev": 5.158, "relaxation": {"converged": true, "steps": 6, "energy_change_ev": -0.129, "largest_force_left_ev_per_angstrom": 0.049}, "structure_from_the_learned_potential": {"cubic_cell_side_angstrom": 10.856, "positions_angstrom": {"O": [[8.773, 7.629, 3.116], [3.078, 5.721, 0.482], [3.947, 3.299, 10.629], [9.766, 5.501, 1.895], [10.125, 8.696, 6.227], [1.792, 1.362, 3.718], [8.014, 1.479, 3.794], [9.719, 4.018, 10.39], [10.135, 8.64, 1.101], [5.523, 3.289, 8.404], [8.23, 5.121, 3.938], [5.255, 9.288, 5.063], [1.405, 5.89, 6.414], [1.448, 3.943, 10.159], [4.507, 1.038, 9.276], [9.306, 10.388, 8.372], [5.965, 6.013, 3.007], [3.726, 7.367, 6.815], [10.3, 0.272, 3.689], [1.363, 9.701, 4.714], [7.451, 8.058, 0.843], [2.273, 3.627, 1.841], [1.231, 10.203, 2.06], [2.145, 0.628, 8.519], [5.752, 1.065, 5.053], [10.544, 6.132, 4.442], [0.095, 3.523, 5.061], [10.611, 3.063, 2.444], [7.421, 4.111, 1.711], [4.968, 4.585, 5.895], [3.628, 4.994, 7.821], [10.775, 4.274, 7.923], [5.882, 1.281, 2.417], [8.842, 5.66, 6.578], [8.257, 10.112, 2.331], [6.154, 10.142, 0.382], [6.204, 3.432, 3.883], [6.303, 2.135, 10.598], [8.295, 10.043, 5.031], [6.697, 10.355, 7.022], [1.624, 8.801, 7.322], [5.556, 8.63, 2.543], [6.433, 5.634, 7.765], [1.96, 8.128, 0.726], [3.818, 9.408, 8.636], [8.639, 1.747, 1.011], [0.349, 0.126, 6.766], [0.608, 10.081, 10.285], [10.732, 1.996, 9.218], [4.649, 7.857, 0.214], [4.127, 0.228, 6.748], [7.847, 7.872, 7.562], [2.547, 4.316, 4.54], [3.785, 6.791, 4.406], [2.684, 7.256, 9.274], [6.728, 6.968, 5.436]], "Si": [[5.887, 8.61, 0.955], [8.735, 0.028, 3.752], [5.177, 4.598, 7.519], [6.421, 1.855, 3.86], [1.006, 10.791, 3.544], [0.683, 9.487, 6.188], [3.654, 0.123, 8.285], [3.128, 7.259, 10.832], [7.449, 6.47, 6.816], [2.984, 8.163, 7.977], [5.474, 10.611, 5.97], [9.383, 6.123, 3.346], [6.87, 4.707, 3.144], [4.991, 2.501, 9.701], [8.679, 8.558, 1.794], [2.681, 4.152, 0.349], [0.784, 9.238, 0.829], [0.082, 3.622, 9.371]], "Ta": [[8.46, 9.519, 6.922], [0.285, 0.278, 8.715], [1.402, 3.197, 3.531], [10.607, 5.037, 6.115], [3.253, 5.623, 5.925], [6.961, 0.905, 0.95], [5.437, 7.568, 4.15], [9.249, 3.686, 1.312]]}}, "structure_relaxed_by_dft": {"cubic_cell_side_angstrom": 10.856, "positions_angstrom": {"O": [[8.767, 7.615, 3.11], [3.085, 5.736, 0.472], [3.895, 3.317, 10.573], [9.729, 5.483, 1.88], [10.138, 8.74, 6.231], [1.797, 1.365, 3.726], [8.037, 1.48, 3.794], [9.68, 4.002, 10.368], [10.147, 8.632, 1.137], [5.488, 3.299, 8.359], [8.236, 5.098, 3.94], [5.244, 9.259, 5.1], [1.384, 5.863, 6.389], [1.411, 3.984, 10.165], [4.529, 1.032, 9.264], [9.317, 10.359, 8.381], [5.978, 5.999, 3.024], [3.688, 7.36, 6.793], [10.303, 0.262, 3.708], [1.387, 9.72, 4.73], [7.46, 8.063, 0.841], [2.268, 3.642, 1.833], [1.247, 10.199, 2.072], [2.168, 0.572, 8.559], [5.759, 1.037, 5.033], [10.54, 6.102, 4.422], [0.113, 3.514, 5.053], [10.605, 3.074, 2.445], [7.424, 4.064, 1.737], [4.985, 4.669, 5.871], [3.599, 4.993, 7.774], [10.754, 4.217, 7.896], [5.898, 1.319, 2.412], [8.812, 5.622, 6.571], [8.255, 10.103, 2.359], [6.159, 10.161, 0.397], [6.216, 3.421, 3.93], [6.261, 2.199, 10.601], [8.275, 10.042, 5.052], [6.702, 10.359, 7.033], [1.629, 8.846, 7.347], [5.551, 8.619, 2.535], [6.41, 5.653, 7.779], [1.968, 8.133, 0.743], [3.872, 9.392, 8.607], [8.637, 1.733, 0.969], [0.367, 0.154, 6.793], [0.596, 10.064, 10.306], [10.751, 1.983, 9.241], [4.656, 7.878, 0.207], [4.134, 0.249, 6.737], [7.881, 7.849, 7.588], [2.562, 4.265, 4.553], [3.805, 6.792, 4.382], [2.686, 7.279, 9.277], [6.73, 6.975, 5.454]], "Si": [[5.9, 8.623, 0.955], [8.736, 0.014, 3.778], [5.163, 4.63, 7.496], [6.452, 1.848, 3.871], [1.01, 10.786, 3.556], [0.693, 9.523, 6.198], [3.681, 0.103, 8.275], [3.13, 7.276, 10.829], [7.45, 6.459, 6.823], [2.991, 8.173, 7.969], [5.482, 10.599, 5.973], [9.367, 6.111, 3.341], [6.872, 4.687, 3.163], [4.959, 2.52, 9.666], [8.676, 8.567, 1.807], [2.658, 4.179, 0.339], [0.785, 9.237, 0.84], [0.061, 3.617, 9.362]], "Ta": [[8.459, 9.503, 6.948], [0.309, 0.265, 8.728], [1.401, 3.201, 3.525], [10.602, 5.025, 6.094], [3.255, 5.627, 5.9], [6.937, 0.964, 0.926], [5.454, 7.566, 4.149], [9.251, 3.681, 1.304]]}}, "run_times": ["a learned potential's quench at 7 K/ps in LAMMPS, 4 melts to a run, 4 runs (398 atoms): 2,898 to 3,028 s each on 4 vCPUs (Intel Xeon).", "a learned potential's quench of 6 small cells in LAMMPS (78 atoms): 227 s on 4 vCPUs (AMD EPYC).", "r²SCAN relaxation, 6 runs (78 to 82 atoms): 28 to 117 s each on 16 vCPUs (AMD EPYC, Intel Xeon).", "r²SCAN single point, 6 runs (78 to 82 atoms): 6 to 15 s each on 16 vCPUs (AMD EPYC, Intel Xeon).", "HSE06 single point, 6 runs (78 to 82 atoms): 13 to 42 s each on 16 vCPUs (AMD EPYC, Intel Xeon)."]}